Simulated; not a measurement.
{"material": "P2₁3 RhSi(100) on Fm-3m MgO(100)", "family": "metals on semiconductors and insulators", "design": {"substrate": "MgO", "film": "RhSi", "fit": 1}, "method": "One abrupt interface between two stoichiometric slabs in vacuum, at 0 K, with the film strained to the substrate. Indices are on the axes of each space group's standard setting. Each crystal was relaxed beforehand in r²SCAN+rVV10 in VASP. The learned potential PET-MAD ranked its faces and endings, and with D3 chose the arrangement, and but for magnetic metals and some other magnets set the film's thinning and inner displacements and each slab's far face, which DFT holds as they are. r²SCAN+rVV10 in our DFT code (PAW, 480 eV, dipole correction) relaxed up to 6 Å on each side of the interface, and the same atoms of each slab alone, for up to three pairs of endings. The values are those of the pair with the highest work of separation less the cost of its two cuts, which is the potential's less what the bare slabs gain in DFT. Band edges are those of the unstrained bulk crystals in HSE06, plus any spin–orbit shift from r²SCAN in VASP, lined up by the atoms' potentials in each slab's middle, and followed to the interface along any field there.", "check_against_measurements": {"summary": "The barriers were compared with published measurements on 249 pairs, whatever face was measured and with a pair's two barriers related by its measured gap, and were 0.45 eV off for electrons and 0.53 for holes (root mean square), with the largest misses on wide gaps. Their differences between two substrates under one metal beat predicting none, though for electrons only narrowly without the gaps of over 5 eV, but those between two metals on one substrate didn't: they were 0.44 eV off against 0.38, though 70% of those measured at 0.2 eV or more had the right sign. The works were compared with those of 62 pairs, mostly from liquid drops on ceramics or glass and then raised by 28% (the median by which the solid metals' calculated surface energies exceed their liquids' measured surface tensions), and were 0.76 J/m² too high on average, most of all on nitrides, SiC and diamond, and their differences were worse than predicting none (1.04 against 0.54 J/m²). The dipole is unchecked. Where two metals' barriers were calculated to differ by 0.65 eV or more, the measured difference was typically a third of that, so a ranking of metals is the calculation's, and may not hold in real contacts. The 25 electron barriers that were calculated at 0.6 eV or less, with 1.5 eV or more for holes, were 0.5 eV too low on average. About a fifth of the library was added after this comparison: most of its magnets, ordered alloys and semimetals, every crystal of over 24 atoms, and those with Pr, Nd or a noble gas. Eleven electron barriers with those metals, seven of them Cr's, were then 0.77 eV off, or 0.43 without Cr on BN, which was 2.2 eV too low. Three more were stopped unfinished.", "properties": {"electron barrier": {"bar": "missed, with an error in a change of substrate of 0.63 eV, against a bar of 0.40 and 1.31 for predicting no change", "least_change_taken_as_resolved": "0.65 eV"}, "hole barrier": {"bar": "missed, with an error in a change of substrate of 0.80 eV, against a bar of 0.40 and 1.71 for predicting no change", "least_change_taken_as_resolved": "0.8 eV"}}, "failed": {"a barrier's change between two metals on one substrate": "an error of 0.44 eV, against a bar of 0.40 and 0.38 for predicting no change", "work of separation": "an error in a change of 1.04 J/m², against a bar of 0.45 and 0.54 for predicting no change"}}, "known_limit": "Against measurements of liquid metals on crystals with a gap, this method's works of separation did worse than predicting no change. They are those of ideal, clean faces, and can be many times the measured ones, above all on diamond, SiC and nitrides. Our DFT code often warns that a k-mesh, which is shifted off Γ, lacks the crystal's symmetry. For 107 bulk crystals with that warning, the HSE06 gaps were within 0.1 eV of VASP's. Its effect on the slabs is untested.", "warnings": ["Nothing tests how far the two crystals would react in time, or whether this interface could be grown. Other faces, endings or oxygen contents can give very different values."], "substrate": {"formula": "MgO", "space_group": "Fm-3m", "lattice_lengths_A": [4.185, 4.185, 4.185], "face": "(100)", "cells_in_the_ending": 1, "outer_planes_before_relaxing": "MgO, MgO at 2.1 Å", "on_the_relaxed_bare_face": "each element's outermost atom lies at a depth of 0.0 Å for O and 0.0 Å for Mg", "hse06_gap_eV": 6.69, "r2scan_rvv10_gap_without_spin_orbit_coupling_eV": 5.78, "spin_orbit_coupling_included": false, "bare_ionisation_energy_eV": 6.3, "bare_electron_affinity_eV": -0.39}, "film": {"formula": "RhSi", "space_group": "P2_13", "lattice_lengths_A": [4.678, 4.678, 4.678], "face": "(100)", "cells_in_the_ending": 1, "outer_planes_before_relaxing": "RhSi, RhSi at 0.9 Å, RhSi at 2.3 Å", "on_the_relaxed_bare_face": "each element's outermost atom lies at a depth of 0.0 Å for Rh and 0.0 Å for Si", "note": "The lattice lengths are the unstrained crystal's, and the bare levels the strained film's.", "bare_work_function_eV": 4.6}, "fit": "2 cells of RhSi(100) on 5 of MgO(100), with [01-1] along [01-3], in 43.8 Å² and 130 atoms; the film is strained by +0.0% and +0.0% in the plane and +0.3% along its normal", "values": {"electron_barrier_eV": 3.0, "hole_barrier_eV": 3.69, "work_of_separation_J_per_m2": 0.84, "shortest_distance_across_A": 1.82, "interface_dipole_eV": 1.99}, "standard_errors": {}, "definitions": {"electron_barrier_eV": "The substrate's conduction edge less the Fermi level.", "hole_barrier_eV": "The Fermi level less the substrate's valence edge.", "work_of_separation_J_per_m2": "The energy to part the interface into two relaxed slabs, with the film still strained.", "shortest_distance_across_A": "The shortest distance between an atom of the substrate and one of the film.", "interface_dipole_eV": "How far joining raises the film's levels against the substrate's, from where a common vacuum level puts them."}, "search": ["the learned potential PET-MAD, with D3's dispersion, relaxed 32 placings, and has a work of separation of 1.07 J/m² for this one", "MgO ends, before relaxing and in one cell of its face, in MgO, MgO at 2.1 Å", "RhSi ends, before relaxing and in one cell of its face, in RhSi, RhSi at 0.9 Å, RhSi at 2.3 Å", "RhSi is chiral, and the search may have laid it in either hand"], "other_endings": [], "bonding": "shortest distance across 1.82 Å (Si–O, the film's atom first); contacts within 1.17 times their covalent radii and 0.7 Å of both atoms' shortest: Si–O 2.3 per nm² at 1.82 Å, Rh–Mg 6.9 per nm² at 2.71–3.12 Å, Si–Mg 2.3 per nm² at 2.82 Å", "structure": {"cell_A": [[2.959, 5.918, 0.0], [-5.918, 2.959, 0.0], [0.0, 0.0, 43.2]], "symbols": "Mg O Mg O Mg O Mg O Mg O Mg O Mg O Mg O Mg O Mg O Mg O Mg O Mg O Mg O Mg O Mg O Mg O Mg O Mg O Mg O Mg O Mg O Mg O Mg O Mg O Mg O Mg O Mg O Mg O Mg O Mg O Mg O Mg O Mg O Mg O Mg O Mg O Mg O Mg O Mg O Mg O Mg O Mg O Mg O Mg O Rh Si Si Rh Rh Si Si Rh Rh Si Si Rh Rh Si Si Rh Rh Si Si Rh Rh Si Si Rh Rh Si Si Rh Rh Si Si Rh Rh Si Si Rh Rh Si Si Rh", "substrate_atoms": 90, "positions_from_the_learned_potential_A": [[-2.96, 2.96, 6.99], [-1.48, 4.44, 6.98], [-1.48, 4.44, 9.08], [-2.96, 2.96, 9.1], [-0.0, 5.92, 11.18], [-1.48, 4.44, 11.19], [-1.48, 4.44, 13.28], [-2.96, 5.92, 13.28], [-2.96, 2.96, 15.37], [-1.48, 4.44, 15.37], [-1.48, 4.44, 17.46], [-0.0, 2.96, 17.46], [-2.95, 2.96, 19.56], [-1.48, 4.44, 19.54], [-1.49, 4.45, 21.68], [-2.97, 2.95, 21.65], [-2.9, 2.99, 23.9], [-1.48, 4.49, 23.77], [-2.96, 5.92, 6.99], [-1.48, 7.4, 6.98], [-1.48, 7.4, 9.08], [-2.96, 5.92, 9.1], [-2.96, 2.96, 11.18], [-1.48, 7.4, 11.19], [-1.48, 7.4, 13.28], [-2.96, 8.88, 13.28], [-2.96, 5.92, 15.37], [-1.48, 7.4, 15.37], [-1.48, 7.4, 17.46], [-0.0, 5.92, 17.46], [-2.96, 5.92, 19.56], [-1.48, 7.4, 19.53], [-1.47, 7.39, 21.62], [-2.93, 5.93, 21.65], [-3.06, 5.89, 23.86], [-1.45, 7.4, 24.1], [2.96, 5.92, 6.99], [-4.44, 4.44, 6.98], [-4.44, 4.44, 9.08], [2.96, 5.92, 9.1], [-2.96, 5.92, 11.18], [-4.44, 4.44, 11.19], [-4.44, 4.44, 13.28], [0.0, 2.96, 13.28], [0.0, 0.0, 15.37], [-4.44, 4.44, 15.37], [-4.44, 4.44, 17.46], [-2.96, 2.96, 17.46], [-5.92, 2.96, 19.56], [-4.44, 4.44, 19.54], [-4.42, 4.43, 21.65], [-2.93, 8.85, 21.64], [-0.03, 0.04, 23.74], [-4.43, 4.41, 23.65], [-0.0, 2.96, 6.99], [1.48, 4.44, 6.98], [1.48, 4.44, 9.08], [-0.0, 2.96, 9.1], [2.96, 5.92, 11.18], [1.48, 4.44, 11.19], [1.48, 4.44, 13.28], [0.0, 5.92, 13.28], [0.0, 2.96, 15.37], [1.48, 4.44, 15.37], [1.48, 4.44, 17.46], [-2.96, 5.92, 17.46], [-0.0, 2.96, 19.57], [1.48, 4.44, 19.54], [1.48, 4.44, 21.65], [-0.01, 2.97, 21.62], [0.02, 2.94, 23.73], [1.49, 4.42, 23.65], [-0.0, 5.92, 6.99], [-1.48, 1.48, 6.98], [-1.48, 1.48, 9.08], [-0.0, 5.92, 9.1], [-0.0, 2.96, 11.18], [-1.48, 1.48, 11.19], [-1.48, 1.48, 13.28], [-2.96, 2.96, 13.28], [0.0, 5.92, 15.37], [-1.48, 1.48, 15.37], [-1.48, 1.48, 17.46], [2.96, 5.92, 17.46], [-0.0, 5.91, 19.56], [-1.48, 1.47, 19.54], [-1.49, 1.48, 21.65], [-0.02, 5.93, 21.65], [0.09, 5.88, 23.87], [-1.49, 1.49, 23.66], [-3.82, 6.54, 36.21], [-3.86, 4.11, 36.22], [-0.08, 2.8, 35.56], [-1.61, 4.79, 35.42], [0.85, 4.7, 33.95], [-3.5, 5.71, 34.01], [-2.84, 8.4, 33.15], [0.22, 2.01, 33.12], [-3.75, 6.55, 31.68], [-3.85, 4.04, 31.67], [-0.07, 2.87, 30.86], [-1.65, 4.79, 30.8], [0.87, 4.69, 29.36], [-3.48, 5.72, 29.33], [-2.81, 8.35, 28.52], [0.19, 2.06, 28.61], [-3.73, 6.51, 27.01], [-3.83, 4.02, 26.92], [-0.07, 2.87, 26.46], [-1.54, 4.75, 26.16], [-2.34, 2.1, 36.21], [0.58, 5.59, 36.22], [-1.56, 7.24, 35.56], [-0.13, 0.35, 35.42], [-3.59, 3.22, 33.95], [-2.02, 1.27, 34.01], [-1.36, 3.96, 33.15], [-1.26, 6.45, 33.12], [-2.27, 2.11, 31.68], [0.58, 5.52, 31.67], [-1.54, 7.26, 30.8], [-0.18, 0.33, 30.82], [-3.61, 3.22, 29.36], [-2.04, 1.27, 29.35], [-1.4, 3.98, 28.46], [-1.25, 6.42, 28.48], [-2.37, 2.09, 27.04], [0.61, 5.51, 26.96], [-1.61, 7.37, 25.96], [-0.16, 0.4, 26.4]], "relaxed_positions_A": [[-2.96, 2.96, 6.99], [-1.48, 4.44, 6.98], [-1.48, 4.44, 9.08], [-2.96, 2.96, 9.1], [-0.0, 5.92, 11.18], [-1.48, 4.44, 11.19], [-1.48, 4.44, 13.28], [-2.96, 5.92, 13.28], [-2.96, 2.96, 15.37], [-1.48, 4.44, 15.37], [-1.48, 4.44, 17.46], [0.0, 2.96, 17.46], [-2.95, 2.96, 19.56], [-1.48, 4.44, 19.56], [-1.48, 4.45, 21.69], [-2.97, 2.94, 21.68], [-2.9, 2.99, 23.89], [-1.48, 4.49, 23.79], [-2.96, 5.92, 6.99], [-1.48, 7.4, 6.98], [-1.48, 7.4, 9.08], [-2.96, 5.92, 9.1], [-2.96, 2.96, 11.18], [-1.48, 7.4, 11.19], [-1.48, 7.4, 13.28], [-2.96, 8.88, 13.28], [-2.96, 5.92, 15.37], [-1.48, 7.4, 15.37], [-1.48, 7.4, 17.46], [0.0, 5.92, 17.46], [-2.96, 5.91, 19.56], [-1.48, 7.4, 19.54], [-1.47, 7.39, 21.58], [-2.93, 5.94, 21.68], [-3.05, 5.88, 23.86], [-1.44, 7.4, 24.25], [2.96, 5.92, 6.99], [-4.44, 4.44, 6.98], [-4.44, 4.44, 9.08], [2.96, 5.92, 9.1], [-2.96, 5.92, 11.18], [-4.44, 4.44, 11.19], [-4.44, 4.44, 13.28], [0.0, 2.96, 13.28], [0.0, 0.0, 15.37], [-4.44, 4.44, 15.37], [-4.44, 4.44, 17.46], [-2.96, 2.96, 17.46], [-5.92, 2.96, 19.56], [-4.43, 4.44, 19.56], [-4.43, 4.43, 21.67], [-2.93, 8.85, 21.66], [-0.03, 0.03, 23.76], [-4.44, 4.4, 23.7], [-0.0, 2.96, 6.99], [1.48, 4.44, 6.98], [1.48, 4.44, 9.08], [-0.0, 2.96, 9.1], [2.96, 5.92, 11.18], [1.48, 4.44, 11.19], [1.48, 4.44, 13.28], [0.0, 5.92, 13.28], [0.0, 2.96, 15.37], [1.48, 4.44, 15.37], [1.48, 4.44, 17.46], [-2.96, 5.92, 17.46], [-0.0, 2.96, 19.57], [1.48, 4.44, 19.56], [1.48, 4.43, 21.66], [-0.01, 2.96, 21.64], [0.01, 2.94, 23.73], [1.5, 4.42, 23.68], [-0.0, 5.92, 6.99], [-1.48, 1.48, 6.98], [-1.48, 1.48, 9.08], [-0.0, 5.92, 9.1], [-0.0, 2.96, 11.18], [-1.48, 1.48, 11.19], [-1.48, 1.48, 13.28], [-2.96, 2.96, 13.28], [0.0, 5.92, 15.37], [-1.48, 1.48, 15.37], [-1.48, 1.48, 17.46], [2.96, 5.92, 17.46], [0.0, 5.91, 19.56], [-1.48, 1.47, 19.56], [-1.49, 1.48, 21.67], [-0.02, 5.94, 21.68], [0.08, 5.88, 23.86], [-1.49, 1.49, 23.7], [-3.86, 6.55, 36.31], [-3.9, 4.12, 36.33], [-0.12, 2.81, 35.67], [-1.65, 4.8, 35.53], [0.81, 4.7, 34.06], [-3.54, 5.71, 34.11], [-2.87, 8.4, 33.26], [0.18, 2.02, 33.22], [-3.79, 6.56, 31.79], [-3.89, 4.05, 31.77], [-0.12, 2.86, 30.95], [-1.69, 4.8, 30.9], [0.82, 4.69, 29.46], [-3.51, 5.73, 29.42], [-2.85, 8.38, 28.59], [0.18, 2.05, 28.68], [-3.77, 6.57, 27.12], [-3.84, 4.06, 27.02], [-0.13, 2.94, 26.55], [-1.59, 4.8, 26.26], [-2.38, 2.11, 36.31], [0.54, 5.6, 36.33], [-1.6, 7.25, 35.67], [-0.17, 0.36, 35.53], [-3.63, 3.23, 34.06], [-2.06, 1.28, 34.11], [-1.39, 3.97, 33.26], [-1.3, 6.46, 33.22], [-2.31, 2.12, 31.79], [0.55, 5.53, 31.77], [-1.58, 7.28, 30.91], [-0.21, 0.34, 30.92], [-3.65, 3.21, 29.46], [-2.07, 1.28, 29.43], [-1.43, 4.0, 28.58], [-1.27, 6.45, 28.54], [-2.38, 2.14, 27.14], [0.59, 5.55, 27.05], [-1.66, 7.41, 26.06], [-0.2, 0.45, 26.44]], "largest_force_eV_per_A": 0.025}, "run_times": ["structure search with the learned potential PET-MAD and D3 (130 atoms): 188 s on 16 vCPUs (AMD EPYC).", "r²SCAN+rVV10 potentials and edges of a bulk crystal in our DFT code (2 atoms): 6 s on 16 vCPUs (Intel Xeon).", "HSE06 band edges of a bulk crystal in our DFT code (2 atoms): 4 s on 16 vCPUs (AMD EPYC).", "r²SCAN+rVV10 relaxation of a slab in our DFT code, 3 runs (40 to 130 atoms): 101 to 1,156 s each on 16 vCPUs (AMD EPYC, Intel Xeon).", "r²SCAN+rVV10 single point of a slab in our DFT code, 3 runs (40 to 130 atoms): 32 to 518 s each on 16 vCPUs (AMD EPYC, Intel Xeon)."]}